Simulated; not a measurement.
{"subject": "Segregation of K to the Σ5 (310)[001] symmetric tilt boundary of Au (fcc)", "series": ["Guests at the Σ5 (310)[001] symmetric tilt boundary of Au (fcc), in which the guest changes", "K at the grain boundaries of Au (fcc), in which the boundary changes", "K at the Σ5 (310)[001] symmetric tilt boundary of fcc metals, in which the host changes"], "method": "Plane-wave PAW r²SCAN, at a cutoff of 420 eV, with no spin–orbit coupling, zero-point energy or entropy. The periodic cell has 74 sites and one guest for every 0.54 nm² of the boundary, 7.7 Å from its images. Its size is fixed, and its second boundary, whose atoms are held, is 12.4 Å away. The learned potential PET-MAD proposed forms at the boundary from 40 starts. r²SCAN relaxed 10 of those forms, mostly the likeliest to be lowest. The perfect crystal, in a cell of 108 sites, was searched likewise. The starts had the guest both on sites and in holes, and an atom that it replaces goes to the perfect crystal. The boundary has more symmetry than the whole cell, so some of the forms that were relaxed may be near copies. Only the lowest of any that match is listed. A guest beside a vacancy wasn't tried, and a large one may lie lower there. Relaxations ran to 0.015 eV/Å, looser than the program's default, on 6 k-points with a Gaussian smearing of 0.25 eV. Each energy is a single point on 43 k-points, at a smearing of 0.15 eV, with a search for lower electronic states, extrapolated to no smearing. In those the program solves a few k-points and interpolates to the rest, which isn't its default, and the search's trials take a coarser mesh. The other cells' meshes are about as dense. The other methods are such single points on r²SCAN's lowest structures, scaled to their own volume of Au: PBEsol (330 eV, lengths × 0.9893) and RPBE (330 eV, lengths × 1.0183). Neighbours are an element's atoms up to 1.25 times as far as its nearest. A segregation energy is a form's energy less that of the guest's lowest form in the perfect crystal, so a negative one means that the boundary binds it. Whether the guest would dissolve or precipitate isn't tested.", "known_errors": "In our tests on 14 cases in metals, twice the area moved the lowest segregation energy by 0.04 eV on average (6% of the mean size, and at most 0.20 eV), and the change in the work of separation by 0.05 eV on average (5% of the mean size, and at most 0.39 eV). Harder searches on other potentials found a form over 0.05 eV lower, in the bulk or at the boundary, in none of 40 random cases, and on the faces in 1 of 40.", "lab_check": "This sort missed its lab check, of segregation energies in metals. Differences between guests' enthalpies in one metal were off by 0.43 eV, or 139% of their measured size. The median of three of our higher-energy boundaries stood for a polycrystal. Ours is the lowest site's energy at 0 K, while a measurement is made hot, and averages over many sites.", "clean_boundary": {"method": "r²SCAN", "crystal": "fcc", "sigma": 5, "disorientation_deg": 36.87, "energy_J_m2": 0.393, "excess_volume_A": 0.33, "work_of_separation_J_m2": 1.78, "roomiest_hole_radius_A": 2.22, "roomiest_hole_radius_in_the_bulk_A": 2.06, "repeat_in_coincidence_cells": 2, "found_by": "A search of 6,749 trials on interatomic potentials, ranked by the learned PET-MAD, varied the grains' slide, the boundary's number of atoms and its repeat, at the crystal's composition. r²SCAN relaxed the lowest candidates, and this is the lowest of those that ended soundly, or the simplest that ties with it. Another form lies within 3% of its energy."}, "doubts": ["Some of these results are doubtful; see the notes after them."], "in_the_perfect_crystal": [{"form": "in place of Au", "r²SCAN": {"site_without_the_guest": {"neighbours": "12 Au at a mean 2.92 Å", "Voronoi_volume_A3": 17.5}, "guest_to_neighbours_A": {"Au": [3.01, 3.01, 3.01, 3.01, 3.01, 3.01, 3.01, 3.01, 3.01, 3.01, 3.01, 3.02]}, "guest_Voronoi_volume_A3": 19.3, "largest_move_of_the_host_A": 0.1, "guest_Bader_charge_e": 0.68}}], "at_the_boundary": [{"form": "in place of Au, 1.4 Å from the plane", "r²SCAN": {"site_without_the_guest": {"neighbours": "11 Au at a mean 2.94 Å", "Voronoi_volume_A3": 19.0}, "guest_off_that_site_A": 0.62, "guest_to_neighbours_A": {"Au": [3.07, 3.07, 3.11, 3.12, 3.12, 3.13, 3.15, 3.38, 3.38, 3.38, 3.38, 3.43, 3.44, 3.76]}, "guest_Voronoi_volume_A3": 23.6, "largest_move_of_the_host_A": 1.49, "guest_Bader_charge_e": 0.74, "segregation_energy_eV": -1.3}}, {"form": "in place of Au, 0.4 Å from the plane (the roomiest site)", "r²SCAN": {"site_without_the_guest": {"neighbours": "10 Au at a mean 2.99 Å", "Voronoi_volume_A3": 20.1}, "guest_to_neighbours_A": {"Au": [3.09, 3.09, 3.11, 3.12, 3.13, 3.13, 3.19, 3.32, 3.37, 3.39, 3.4, 3.4, 3.41, 3.7]}, "guest_Voronoi_volume_A3": 23.6, "largest_move_of_the_host_A": 0.51, "guest_Bader_charge_e": 0.74, "segregation_energy_eV": -1.3}}, {"form": "in place of Au, 2.4 Å from the plane", "r²SCAN": {"site_without_the_guest": {"neighbours": "11 Au at a mean 2.95 Å", "Voronoi_volume_A3": 19.1}, "guest_off_that_site_A": 0.59, "guest_to_neighbours_A": {"Au": [3.13, 3.13, 3.2, 3.22, 3.23, 3.23, 3.24, 3.37, 3.39, 3.4, 3.43, 3.45, 3.45, 3.48, 3.56]}, "guest_Voronoi_volume_A3": 24.3, "largest_move_of_the_host_A": 1.28, "guest_Bader_charge_e": 0.75, "segregation_energy_eV": -1.18}}, {"form": "in place of Au, 3.2 Å from the plane", "r²SCAN": {"site_without_the_guest": {"neighbours": "12 Au at a mean 2.95 Å", "Voronoi_volume_A3": 18.2}, "guest_off_that_site_A": 0.46, "guest_to_neighbours_A": {"Au": [3.1, 3.1, 3.15, 3.16, 3.19, 3.29, 3.29, 3.3, 3.3, 3.3, 3.33, 3.33, 3.35, 3.47, 3.5]}, "guest_Voronoi_volume_A3": 23.3, "largest_move_of_the_host_A": 1.07, "guest_Bader_charge_e": 0.74, "segregation_energy_eV": -1.17}}, {"form": "in place of Au, 2.4 Å from the plane (the tightest site)", "r²SCAN": {"site_without_the_guest": {"neighbours": "10 Au at a mean 2.82 Å", "Voronoi_volume_A3": 17.2}, "guest_off_that_site_A": 0.61, "guest_to_neighbours_A": {"Au": [2.95, 3.01, 3.03, 3.03, 3.09, 3.09, 3.11, 3.23, 3.24, 3.26, 3.27, 3.28, 3.33]}, "guest_Voronoi_volume_A3": 21.5, "largest_move_of_the_host_A": 1.83, "guest_Bader_charge_e": 0.72, "segregation_energy_eV": -0.54}}], "lowest_form": {"segregation_energy_eV": {"r²SCAN": -1.3, "PBEsol": -1.37, "RPBE": -1.33}, "agreement": "The methods agree on the sign. In r²SCAN, PBEsol and RPBE the boundary binds the guest. They span 0.07 eV, or 5% of the largest."}, "cohesion": {"method": "The cell is parted at the weakest cut that was found for the clean boundary (others may be as weak) by 13 Å of vacuum, with a dipole correction, and relaxed. The change in the work of separation is the guest's energy on the faces less that in its lowest form at the boundary (Rice and Wang's measure), so a positive one strengthens it and a negative one embrittles it. This is ideal brittle parting, with no plasticity, and it matters only as far as the guest gathers there. r²SCAN relaxed 5 of the potential's forms on the faces.", "lab_check": "This sort passed its lab check, of the sign of a guest's effect on cohesion in metals. Most of those measurements are loose, and the size of the change is unchecked.", "with_the_guest_in_its_lowest_form_on_or_just_under_either_face": {"form": "added, 1.2 Å beyond the outermost plane of a face", "r²SCAN": {"guest_to_neighbours_A": {"Au": [3.35, 3.4, 3.4, 3.41, 3.41, 3.55]}, "largest_move_of_the_host_A": 0.13, "guest_Bader_charge_e": 0.84, "change_in_work_function_eV": -2.14, "segregation_energy_eV": -2.7}, "change_in_work_of_separation_eV_per_guest": {"r²SCAN": -1.4, "PBEsol": -1.65, "RPBE": -1.07}, "at_this_coverage": {"r²SCAN": {"J_m2": -0.42, "percent_of_the_clean_work": -23.4}}, "agreement": "The methods agree on the sign. In r²SCAN, PBEsol and RPBE it lowers the work of separation of the boundary. They span 0.58 eV, or 35% of the largest."}}, "structure": {"about": "The lowest form at the boundary, relaxed in r²SCAN, in Å, from the guest outwards. The boundary is normal to z.", "cell": [[4.124, 6.521, 0.0], [-4.124, 6.521, 0.0], [0.0, 0.0, 24.782]], "atoms": "K 0.00 0.00 0.00; Au -2.11 1.70 -1.45; Au 2.12 1.70 -1.44; Au -2.14 -2.27 -0.06; Au 2.14 -2.26 -0.06; Au 1.74 2.07 1.56; Au -1.73 2.08 1.57; Au 0.01 -2.31 2.14; Au -2.07 -0.46 2.63; Au 0.00 -2.73 -1.99; Au 0.01 1.00 -3.23; Au 2.08 -0.46 2.63; Au -2.06 -0.91 -2.59; Au 2.07 -0.91 -2.59; Au 0.01 1.37 3.50; Au 0.00 3.56 -1.99; Au 0.01 -4.37 0.34; Au 0.01 4.34 1.92; Au 0.01 -1.14 4.70; Au 0.01 -1.58 -4.57; Au -2.06 3.00 -3.97; Au 2.07 3.00 -3.97; Au -2.08 -3.04 4.00; Au 2.10 -3.03 4.00; Au -2.04 0.33 -5.21; Au 2.06 0.33 -5.21; Au -2.11 0.88 5.29; Au 2.12 0.87 5.29; Au 0.01 -5.08 3.22; Au 0.00 6.14 -0.66; Au 0.01 2.30 -5.89; Au 0.01 -5.54 -3.35; Au 0.01 2.84 5.95; Au 0.01 4.90 -4.61; Au 0.01 -3.71 5.93; Au -2.05 -1.72 6.60; Au 2.07 -1.72 6.60; Au 0.01 5.43 4.64; Au 0.01 -0.35 -7.16; Au 0.01 0.26 7.21; Au 0.01 -4.23 -5.87; Au -2.07 -2.29 -6.56; Au 2.09 -2.29 -6.55; Au -2.07 1.60 -7.77; Au 2.09 1.59 -7.77; Au -2.04 2.22 7.90; Au 2.06 2.22 7.91; Au 0.01 -2.34 8.56; Au 0.01 -3.01 -8.44; Au 0.01 3.58 -8.62; Au -2.15 -0.95 -9.08; Au -1.98 -0.38 9.16; Au 2.00 -0.38 9.16; Au 2.17 -0.96 -9.08; Au 0.01 4.13 8.51; Au 0.01 6.20 -7.20; Au 0.01 -6.30 7.26; Au 0.02 0.97 -9.69; Au 0.01 1.58 9.90; Au -2.20 2.60 -10.35; Au 2.23 2.61 -10.35; Au 0.01 -1.52 -10.81; Au 0.01 -4.88 9.76; Au 2.11 -2.98 10.56; Au -2.09 -2.98 10.56; Au 0.01 -1.01 11.23; Au -2.07 0.88 11.85; Au 2.10 0.88 11.85; Au -2.61 -1.60 -11.76; Au 0.01 -6.00 -10.57; Au 2.62 -1.60 -11.77; Au 0.01 5.61 10.87; Au 0.01 2.53 -12.14; Au 0.01 -3.73 12.33"}, "notes_on_the_results": {"doubts": ["A form that counts at the boundary moves three or more of the host's atoms by over 0.6 Å in this narrow cell, so its energy may depend on the coverage. "]}, "run_times": ["relaxations with the learned potential PET-MAD, which propose the guest's sites, 3 runs (74 to 108 atoms): 108 to 184 s each on 16 vCPUs (AMD EPYC).", "r²SCAN relaxation, 32 runs (74 to 109 atoms): 86 to 730 s each on 8 vCPUs (AMD EPYC).", "r²SCAN single point, with a search for lower electronic states, in the DFT code (108 atoms): 35 s on one H200.", "r²SCAN single point, with a search for lower electronic states, in the DFT code (108 atoms): 35 s on one H100.", "PBEsol stresses of the perfect crystal, for its lattice, in the DFT code (1 atoms): 5 s on 16 vCPUs (AMD EPYC).", "PBEsol single point, with a search for lower electronic states, in the DFT code, 2 runs (108 atoms): 21 to 24 s each on one H200.", "RPBE stresses of the perfect crystal, for its lattice, in the DFT code (1 atoms): 8 s on 16 vCPUs (AMD EPYC).", "RPBE single point, with a search for lower electronic states, in the DFT code, 2 runs (108 atoms): 12 to 17 s each on one H100.", "r²SCAN single point, with a search for lower electronic states, in the DFT code, 11 runs (74 to 75 atoms): 434 to 963 s each on 8 vCPUs (AMD EPYC).", "PBEsol single point, with a search for lower electronic states, in the DFT code, 4 runs (74 to 75 atoms): 197 to 366 s each on 8 vCPUs (AMD EPYC).", "RPBE single point, with a search for lower electronic states, in the DFT code, 4 runs (74 to 75 atoms): 201 to 587 s each on 8 vCPUs (AMD EPYC)."]}